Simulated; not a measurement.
{"formula": "Fr2SnS4", "space_group": "C2/m", "property": "Bader charges", "method": {"name": "r²SCAN+rVV10, with Bader's analysis of the density", "program": "our DFT code", "known_error": "In our tests on over 100 crystals, our DFT code's and VASP's mean charges of an element differed by 0.01 e in the median, and by about 0.3 e at most, in perchlorates, where our DFT code's match a calculation with all the electrons."}, "notes": ["Sites are numbered by element in the order of the structure's list, and are given only where an element's atoms differ by 0.05 e or more.", "A Bader charge is not an oxidation state: in a salt it's usually smaller, and in an alloy it also counts how the atoms share the space.", "Our own script averages the atoms' charges, and gives any maximum of the density on a bond between two like atoms of a non-metal or metalloid to those atoms.", "The values leave out spin–orbit coupling.", "The remaining notes are on the crystal's structure and ground state.", "Rough estimates, from structures that learned potentials relaxed, put some other structures of this formula higher, and DFT didn't calculate them.", "Nearly all the compounds of Fr from which the hull is built are copies of like elements' compounds, so a missing competing phase is likelier than usual.", "The gap in r²SCAN+rVV10 is typically 20 to 30% too narrow, by our tests."], "structure": {"cell": {"a": 15.263, "b": 7.529, "c": 10.104, "beta": 122.44}, "sites": [["Fr", "4i", 0.0832, 0, 0.3499], ["Fr", "4i", 0.3363, 0, 0.209], ["Sn", "4i", 0.341, 0, 0.7928], ["S", "4i", 0.1787, 0, 0.764], ["S", "4i", 0.3752, 0, 0.5946], ["S", "8j", 0.0755, 0.2453, 0.0242]], "relaxed_in": "r²SCAN+rVV10", "starting_structure": "a guess, made by putting other elements into another crystal's structure, with its cell estimated from like compounds, by learned potentials and a fit to DFT's volumes"}, "values": {"mean_charges_e": {"Fr": 0.83, "Sn": 1.52, "S": -0.8}, "charges_of_unlike_sites_e": {"S1": -1.07, "S2": -1.05, "S3": -0.53}, "mean_basin_volumes_Å3": {"Fr": 43.4, "Sn": 19.1, "S": 34.1}}, "ground_state": {"method": "r²SCAN+rVV10", "program": "our DFT code", "energy_above_hull_meV_per_atom": 16, "magnetic_order": "none"}, "run_times": {"this_property": ["Our DFT code, r²SCAN+rVV10 single point with Bader charges (14 atoms, 96 k-points): 30 s on 16 vCPUs (Intel Xeon)."]}}